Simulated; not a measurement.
{"property": "local vibrational modes of a defect", "host": "β-Si₃N₄", "formula": "Si3N4", "defect": "C on a site of N paired with C on a site of Si", "symbol": "C_N–C_Si", "charge": "+1", "space_group_of_the_host": "P6_3/m", "series": ["Local modes of C on a site of N paired with another defect, in β-Si₃N₄", "Local modes of C_N–C_Si in β-Si₃N₄, by charge", "Local modes of C_N–C_Si(+1) across hosts"], "method": "Every value is calculated by DFT, and not measured, in the plane-wave PAW program VASP 6.6.1, and is in the meta-GGA r²SCAN unless it's under another method's name. The cell has 168 sites, on the lattice of r²SCAN in our DFT code, with one mean-value k-point, a cutoff of 500 eV and the PAW files C_GW_new, N_GW_new and Si. Its charge has a uniform background, and its forces no correction for that. Each run began with a rough one in PBEsol, from neutral atoms, whose mismatch in charge can set off a BRMIX warning there. The form and spin that it starts from were the lowest at this charge in HSE06, in a search of many sites, shapes and spins in our DFT code, on an earlier build, in which this charge is stable for some Fermi levels. That leaves out states whose carrier spreads into the host's bands. Such a search misses a lower form in about 4% of cases. r²SCAN relaxed that start, and moved each light atom (C#2 and C#1) by ±0.02 Å along three axes. The other force constants began as the perfect supercell's in r²SCAN, with guessed springs for new bonds. Those that a local mode needs were then calculated, by further moves along it, until at least 95% of it lay along calculated moves. That analysis is by our own code. To compare methods, r²SCAN, the screened hybrid HSE06 and the GGAs PBEsol and RPBE were each set to relax the defect in a cell of 84 sites with one k-point, and to move it there along the highest of those modes, up to three (only the highest of a degenerate set), allowing for a small change in their shape. All keep that one lattice. Each method's own would change its values. There is no dispersion term, spin–orbit coupling, temperature or zero-point expansion of the lattice.", "lab_check": "For modes of heavier atoms, r²SCAN passed a check against 45 measured lines in semiconductors, with none in an oxide. It found no mode for one. Its harmonic values of the rest were 2.0% off on average and 9% at worst, and its changes between defects in one host were 8% off, with the right sign in 269 of the 270 that were over 3%. HSE06 was about 2% off, and PBEsol and RPBE 3 to 4% too low. Over both H and heavier atoms, 45 isotope shifts were 4.6% off. Most of the measured lines were read in abstracts, reviews and tables, and no mode in a gap of the host's bands was among them.", "known_error": "Most defects' modes in such crystals differ by under 3% between this cell and a smaller one. But among those for which the smaller was given up, as here, they differed by up to 15%, and no cell larger than this one was tried. Harder PAW files at 950 eV changed 115 defects' modes by 0.5% on average and 7% at most. Moving every atom changed three defects' by at most 0.2%. A mode near a band's edge can count as local in one cell and not in another, and one can be missed if it's weakly localised, above all in a gap, or if it lies mostly on a displaced neighbour. Under 1,000 cm⁻¹ HSE06's values, which come from its forces, are now and then rough. ", "definitions": "A local mode here lies outside the perfect crystal's phonon bands (over 1% above their top, or in a gap and 2.5% clear of them), and has at least 30% of its kinetic energy on the light atoms and their neighbours. The defect's other atoms may have modes of their own, which are given apart, and only where they were calculated and lie over 2% above the bands. The point group is that of the atoms within about 3 Å of the defect, to 0.05 Å. Modes that it makes degenerate are given as one, at their mean, since the cell's shape and its k-points can split them, and can lower the point group too. Wavenumbers are harmonic unless they're called anharmonic, and are for each element's commonest isotope. Whether a mode shows in infrared absorption or Raman scattering isn't calculated. A light atom's force constants and own wavenumbers are with every other atom held, along its three principal axes, and aren't lines of a spectrum. Its quartiles are those of the wavenumbers among which its kinetic energy along that axis is shared once all atoms move. Inside the host's bands these are rough, since they rest mostly on the perfect crystal's force constants, and are no sharp lines. A small v is a vacancy.", "notes": ["In the search r²SCAN preferred a somewhat different structure, so in r²SCAN this one may be metastable.", "A smaller cell, of 84 sites, was tried first and given up. A light atom's bond came out 6.4% off the search's.", "PBEsol has no values, as by our test it relaxed to another structure, or put the unpaired electrons elsewhere.", "RPBE has no value for a mode that may mix strongly with others in that method, or that it found unstable."], "structure_in_r²SCAN": {"shape": "One C lies 0.51 Å from a 3-fold site of N, with 1 C at 1.68 Å, 1 N at 1.84 Å and 2 Si at 1.93 Å. One C lies on a 4-fold site of Si, with 3 N at 1.49 to 1.54 Å and 1 C at 1.68 Å. Those two atoms are 1.68 Å apart.", "point_group": "C1", "atoms_Å": {"C#1": "0.000 0.000 0.000", "C#2": "-0.155 -1.629 -0.360", "N#3": "-0.882 -2.163 0.831", "N#4": "1.270 -2.206 -0.445", "N#5": "-0.885 -1.953 -1.682", "N#6": "0.027 0.141 1.838", "Si#7": "1.680 0.844 -0.442", "Si#8": "-1.442 1.210 -0.438", "Si#9": "-0.179 -1.528 -6.232", "N#10": "-0.983 -1.984 -4.741"}, "largest_force_left_eV/Å": 0.008}, "electrons_in_r²SCAN": {"net_spin_μB": 0, "least_gap_within_one_spin_at_the_k_point_eV": 3.06, "energies_of_other_net_spins_above_it_unrelaxed_with_84_sites_and_one_k_point_eV": {"2 μB": 3.55}}, "top_of_the_host's_phonon_bands_in_r²SCAN": "1121 cm⁻¹, from the force constants of a perfect cell of 168 sites. Those lack the long-range field of the longest longitudinal optical waves, which may lie higher, or in a gap. Without that field a gap among the optical bands can also close, and a mode in it then isn't listed.", "local_modes": [{"r²SCAN_wavenumber_cm⁻¹": 823, "degeneracy": 1, "lies": "in the gap between the host's phonon bands, from 735 to 854 cm⁻¹", "shares_of_its_kinetic_energy": {"N#10": 0.27, "N#5": 0.12, "C#1": 0.09, "N#6": 0.09, "Si#9": 0.06, "N#4": 0.05, "N#3": 0.02}, "moves_for_a_longest_of_1": {"C#1": "-0.28 -0.53 0.20", "C#2": "-0.24 -0.05 -0.04", "N#3": "-0.18 -0.13 -0.19", "N#4": "0.20 -0.05 0.36", "N#5": "0.33 0.25 -0.53", "N#6": "0.15 0.55 -0.04", "Si#7": "0.08 0.12 -0.01", "Si#8": "0.00 0.06 -0.02", "Si#9": "0.11 0.05 -0.31", "N#10": "-0.03 -0.02 1.00"}, "changes_of_bonds_with_those_moves": {"C#2–N#3": -0.13, "C#2–N#4": 0.39, "C#1–C#2": -0.42, "C#1–N#6": -0.15, "C#1–Si#7": 0.65, "C#1–Si#8": 0.2}, "isotopes_in_r²SCAN": [{"change": "¹³C in place of ¹²C at C#2 and C#1", "wavenumber_cm⁻¹": 818, "shift_cm⁻¹": -4.9}, {"change": "¹⁵N in place of ¹⁴N at N#10", "wavenumber_cm⁻¹": 815, "shift_cm⁻¹": -7.3}], "by_method_with_84_sites_and_one_k_point_cm⁻¹": {"r²SCAN": 810, "HSE06": 815, "RPBE": 810}, "methods'_range_as_%_of_their_mean": 0.6}, {"r²SCAN_wavenumber_cm⁻¹": 812, "degeneracy": 1, "lies": "in the gap between the host's phonon bands, from 735 to 854 cm⁻¹", "shares_of_its_kinetic_energy": {"N#4": 0.22, "N#5": 0.13, "C#2": 0.11, "C#1": 0.1, "N#6": 0.07, "N#3": 0.07, "N#10": 0.03}, "moves_for_a_longest_of_1": {"C#1": "0.29 -0.67 0.17", "C#2": "-0.38 0.42 0.53", "N#3": "0.37 0.24 -0.33", "N#4": "0.84 -0.41 -0.36", "N#5": "-0.58 -0.45 -0.20", "N#6": "-0.07 0.55 -0.03", "Si#7": "-0.01 0.09 -0.02", "Si#8": "-0.08 0.08 0.00", "Si#9": "-0.03 -0.03 0.11", "N#10": "0.04 0.04 -0.34"}, "changes_of_bonds_with_those_moves": {"C#2–N#3": -0.99, "C#2–N#4": 1.49, "C#2–N#5": 0.91, "C#1–C#2": -1.08, "C#1–N#6": -0.11, "C#1–Si#7": 0.11, "C#1–Si#8": 0.79}, "isotopes_in_r²SCAN": [{"change": "¹³C in place of ¹²C at C#2 and C#1", "wavenumber_cm⁻¹": 805, "shift_cm⁻¹": -7.3}], "by_method_with_84_sites_and_one_k_point_cm⁻¹": {"r²SCAN": 803, "HSE06": 827, "RPBE": 808}, "methods'_range_as_%_of_their_mean": 2.9}, {"r²SCAN_wavenumber_cm⁻¹": 774, "degeneracy": 1, "lies": "in the gap between the host's phonon bands, from 735 to 854 cm⁻¹, but so near them that the longest longitudinal optical waves, which the cell lacks, may reach it", "shares_of_its_kinetic_energy": {"C#2": 0.29, "N#5": 0.23, "N#4": 0.12, "N#3": 0.05, "C#1": 0.03, "N#6": 0.03}, "moves_for_a_longest_of_1": {"C#1": "0.08 -0.33 0.04", "C#2": "0.71 -0.56 0.43", "N#3": "-0.22 0.10 0.28", "N#4": "-0.38 0.41 0.15", "N#5": "-0.57 -0.12 -0.58", "N#6": "-0.04 0.29 -0.04", "Si#7": "0.00 0.05 -0.02", "Si#8": "-0.06 0.09 -0.01", "Si#9": "-0.01 -0.02 0.05", "N#10": "0.07 0.06 -0.15"}, "changes_of_bonds_with_those_moves": {"C#2–N#4": -1.36, "C#2–N#5": 1.37, "C#1–Si#7": 0.11, "C#1–Si#8": 0.38}, "direction_of_C#2's_move": "65° from the c axis", "isotopes_in_r²SCAN": [{"change": "¹³C in place of ¹²C at C#2 and C#1", "wavenumber_cm⁻¹": 766, "shift_cm⁻¹": -7.9}], "note": "In a cell of 84 sites with one k-point it changed its shape, or by over 6%, so its value is less sure, and the methods aren't compared on it."}, {"r²SCAN_wavenumber_cm⁻¹": 760, "degeneracy": 1, "lies": "in the gap between the host's phonon bands, from 735 to 854 cm⁻¹, but so near them that the longest longitudinal optical waves, which the cell lacks, may reach it", "shares_of_its_kinetic_energy": {"C#2": 0.39, "N#4": 0.09, "N#5": 0.08, "N#6": 0.06, "N#3": 0.05, "C#1": 0.03}, "moves_for_a_longest_of_1": {"C#1": "0.26 0.04 0.12", "C#2": "0.22 -0.87 -0.43", "N#3": "-0.20 0.26 -0.07", "N#4": "0.38 0.05 -0.23", "N#5": "-0.03 0.26 0.33", "N#6": "-0.34 0.09 -0.03", "Si#8": "-0.11 0.05 0.00", "N#10": "-0.03 -0.01 0.06"}, "changes_of_bonds_with_those_moves": {"C#2–N#4": -0.21, "C#2–N#5": -0.77, "C#1–C#2": 1.01, "C#1–N#6": -0.15, "C#1–Si#7": -0.22, "C#1–Si#8": 0.31}, "direction_of_C#2's_move": "64° from the c axis", "isotopes_in_r²SCAN": [{"change": "¹³C in place of ¹²C at C#2 and C#1", "no_value": "It then mixes with other modes, or no longer counts as local."}]}], "light_atoms_in_r²SCAN": [{"atom": "C#2", "neighbours_Å": {"N#3": 1.494, "N#4": 1.54, "N#5": 1.545, "C#1": 1.675}, "principal_axes": [{"axis": "-0.24 -0.35 0.91", "force_constant_eV/Å²": 31.8, "own_wavenumber_cm⁻¹": 850, "quartiles_cm⁻¹": [740, 890, 990]}, {"axis": "0.87 0.33 0.36", "force_constant_eV/Å²": 25.6, "own_wavenumber_cm⁻¹": 762, "quartiles_cm⁻¹": [670, 730, 820]}, {"axis": "-0.42 0.88 0.23", "force_constant_eV/Å²": 22.7, "own_wavenumber_cm⁻¹": 718, "quartiles_cm⁻¹": [680, 760, 770]}]}, {"atom": "C#1", "neighbours_Å": {"C#2": 1.675, "N#6": 1.844, "Si#7": 1.931, "Si#8": 1.933}, "principal_axes": [{"axis": "0.99 -0.15 0.01", "force_constant_eV/Å²": 29.7, "own_wavenumber_cm⁻¹": 821, "quartiles_cm⁻¹": [760, 890, 900]}, {"axis": "-0.15 -0.95 0.27", "force_constant_eV/Å²": 25.7, "own_wavenumber_cm⁻¹": 764, "quartiles_cm⁻¹": [700, 810, 830]}, {"axis": "-0.03 -0.27 -0.96", "force_constant_eV/Å²": 8.89, "own_wavenumber_cm⁻¹": 449, "quartiles_cm⁻¹": [210, 440, 550]}]}], "bonds_by_method_with_84_sites_and_one_k_point_Å": {"mean from C#2 to N#3, N#4 and N#5": {"r²SCAN": 1.528, "HSE06": 1.522, "RPBE": 1.523}, "C#1–C#2": {"r²SCAN": 1.685, "HSE06": 1.694, "RPBE": 1.689}}, "host_crystal": {"primitive_cell_Å": ["0.0000 0.0000 -2.9061", "3.8027 -6.5865 0.0000", "-7.6055 0.0000 0.0000"], "supercell_matrices": {"168 sites": [[0, 2, 1], [0, 1, -1], [-4, -1, 0]], "84 sites": [[2, 1, 0], [2, -1, -1], [-2, 0, -1]]}}, "run_times": ["r²SCAN relaxation, force constants and local modes, in VASP, in the small cell (84 atoms): 3,205 s on 16 vCPUs (AMD EPYC).", "r²SCAN relaxation, force constants and local modes, in VASP, in the main cell (168 atoms): 9,946 s on 32 vCPUs (AMD EPYC).", "r²SCAN relaxation and displacements, in VASP, in the small cell (84 atoms): 476 s on 16 vCPUs (AMD EPYC).", "HSE06 relaxation and displacements, in VASP, in the small cell (84 atoms): 1,762 s on 16 vCPUs (AMD EPYC).", "PBEsol relaxation and displacements, in VASP, in the small cell (84 atoms): 319 s on 16 vCPUs (AMD EPYC).", "RPBE relaxation and displacements, in VASP, in the small cell (84 atoms): 478 s on 16 vCPUs (Intel Xeon).", "r²SCAN single point at another spin, in VASP, in the small cell (84 atoms): 162 s on 16 vCPUs (AMD EPYC)."]}